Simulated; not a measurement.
{"material": "Cmc2₁ BaZnF₄(010) on P3m1 CuScS₂(11-20)", "family": "junctions of semiconductors and insulators", "design": {"substrate": "CuScS2", "film": "BaZnF4", "fit": 1}, "method": "One abrupt interface between two stoichiometric slabs in vacuum, at 0 K, with the film strained to the substrate. Indices are on the axes of each space group's standard setting. Each crystal was relaxed beforehand in r²SCAN+rVV10 in VASP. The learned potential PET-MAD ranked its faces and endings, and with D3 chose the arrangement, and but for magnetic metals and some other magnets set the film's thinning and inner displacements and each slab's far face, which DFT holds as they are. r²SCAN+rVV10 in our DFT code (PAW, 480 eV, dipole correction) relaxed up to 6 Å on each side of the interface, and the same atoms of each slab alone, for up to three pairs of endings. The values are those of the pair with the highest work of separation less the cost of its two cuts, which is the potential's less what the bare slabs gain in DFT. Band edges are those of the unstrained bulk crystals in HSE06, plus any spin–orbit shift from r²SCAN in VASP, lined up by the atoms' potentials in each slab's middle, and followed to the interface along any field there.", "check_against_measurements": {"summary": "The valence offsets were compared with published measurements on 103 pairs, whatever face was measured, and the conduction offsets on 40, many of them derived from measured gaps. They were 0.91 and 0.93 eV off (root mean square). Half of the valence offsets were within 0.38 eV, but 19 missed by over 1 eV, and the worst by 3.9 eV. Sorted afterwards, those with a face that is said to be made neutral by a partly filled plane, or with a warning of a field, did no better than predicting no change, and those with a gap of over 6 eV were about 1.2 eV off. The work and the dipole are unchecked. About a fifth of the library was added after this comparison: most of its magnets, ordered alloys and semimetals, every crystal of over 24 atoms, and those with Pr, Nd or a noble gas.", "properties": {"valence offset": {"bar": "missed, with a mean error in a change of 0.92 eV, against a bar of 0.35 and 1.76 for predicting no change", "least_change_taken_as_resolved": "0.95 eV"}, "conduction offset": {"bar": "missed, with a mean error in a change of 0.70 eV, against a bar of 0.35 and 1.42 for predicting no change", "least_change_taken_as_resolved": "0.95 eV"}}}, "known_limit": "Our DFT code often warns that a k-mesh, which is shifted off Γ, lacks the crystal's symmetry. For 107 bulk crystals with that warning, the HSE06 gaps were within 0.1 eV of VASP's. Its effect on the slabs is untested.", "warnings": ["Nothing tests how far the two crystals would react in time, or whether this interface could be grown. Other faces, endings or oxygen contents can give very different values."], "caution": "Some of these results are doubtful; see the notes after them.", "substrate": {"formula": "CuScS2", "space_group": "P3m1", "lattice_lengths_A": [3.725, 3.725, 5.982], "face": "(11-20)", "cells_in_the_ending": 1, "outer_planes_before_relaxing": "CuScS₂, CuScS₂ at 1.9 Å", "on_the_relaxed_bare_face": "each element's outermost atom lies at a depth of 0.0 Å for S, 0.4 Å for Sc and 0.6 Å for Cu", "hse06_gap_eV": 1.85, "r2scan_rvv10_gap_without_spin_orbit_coupling_eV": 1.05, "spin_orbit_coupling_included": true, "bare_ionisation_energy_eV": 5.45, "bare_electron_affinity_eV": 3.61}, "film": {"formula": "BaZnF4", "space_group": "Cmc2_1", "lattice_lengths_A": [4.213, 14.326, 5.765], "face": "(010)", "cells_in_the_ending": 1, "outer_planes_before_relaxing": "F, F at 0.4 Å, Ba at 0.8 Å, ZnF at 1.7 Å", "on_the_relaxed_bare_face": "each element's outermost atom lies at a depth of 0.0 Å for F, 0.9 Å for Ba and 1.4 Å for Zn", "note": "The lattice lengths are the unstrained crystal's, and the bare levels the strained film's.", "hse06_gap_eV": 7.17, "r2scan_rvv10_gap_without_spin_orbit_coupling_eV": 5.39, "spin_orbit_coupling_included": true, "bare_ionisation_energy_eV": 8.89, "bare_electron_affinity_eV": 1.73}, "fit": "3 cells of BaZnF₄(010) on 2 of CuScS₂(11-20), with [001] along [0001], in 77.2 Å² and 204 atoms; the film is strained by +3.8% and +2.1% in the plane and −2.4% along its normal", "values": {"valence_offset_eV": -5.08, "conduction_offset_eV": 0.23, "work_of_separation_J_per_m2": 0.71, "shortest_distance_across_A": 2.09, "interface_dipole_eV": -1.64, "alignment": "straddling (type I), with the lower conduction edge in CuScS₂ and the higher valence edge in CuScS₂"}, "standard_errors": {}, "definitions": {"valence_offset_eV": "The film's valence edge less the substrate's.", "conduction_offset_eV": "The film's conduction edge less the substrate's.", "work_of_separation_J_per_m2": "The energy to part the interface into two relaxed slabs, with the film still strained.", "shortest_distance_across_A": "The shortest distance between an atom of the substrate and one of the film.", "interface_dipole_eV": "How far joining raises the film's levels against the substrate's, from where a common vacuum level puts them."}, "search": ["the learned potential PET-MAD, with D3's dispersion, relaxed 32 placings, and has a work of separation of 0.86 J/m² for this one", "CuScS₂ ends, before relaxing and in one cell of its face, in CuScS₂, CuScS₂ at 1.9 Å", "BaZnF₄ ends, before relaxing and in one cell of its face, in F, F at 0.4 Å, Ba at 0.8 Å, ZnF at 1.7 Å"], "other_endings": [], "bonding": "shortest distance across 2.09 Å (F–Sc, the film's atom first); contacts within 1.17 times their covalent radii and 0.7 Å of both atoms' shortest: F–Sc 5.2 per nm² at 2.09–2.35 Å, Ba–S 5.2 per nm² at 3.04–3.23 Å, Ba–Cu 1.3 per nm² at 3.52 Å", "structure": {"cell_A": [[5.982, 0.0, 0.0], [0.0, 12.903, 0.0], [0.0, 0.0, 56.0]], "symbols": "Cu Sc S S Cu Sc S S Cu Sc S S Cu Sc S S Cu Sc S S Cu Sc S S Cu Sc S S Cu Sc S S Cu Sc S S Cu Sc S S Cu Sc S S Cu Sc S S Cu Sc S S Cu Sc S S Cu Sc S S Cu Sc S S Cu Sc S S Cu Sc S S Cu Sc S S Cu Sc S S Cu Sc S S Cu Sc S S Cu Sc S S Cu Sc S S F F Ba Zn F F F F Zn Ba F F F F Ba Zn F F F F Zn Ba F F F F Ba Zn F F F F Zn Ba F F F F Ba Zn F F F F Zn Ba F F F F Ba Zn F F F F Zn Ba F F F F Ba Zn F F F F Zn Ba F F F F Ba Zn F F F F Zn Ba F F F F Ba Zn F F F F Zn Ba F F F F Ba Zn F F F F Zn Ba F F", "substrate_atoms": 96, "positions_from_the_learned_potential_A": [[0.23, 3.69, 7.7], [3.54, 1.04, 7.49], [2.24, 3.06, 7.04], [4.95, 5.47, 7.11], [5.87, 12.84, 8.98], [3.5, 4.26, 8.87], [2.14, 12.85, 9.12], [5.12, 2.17, 9.03], [5.95, 3.25, 10.92], [3.54, 1.07, 10.97], [2.21, 3.23, 10.89], [5.05, 5.38, 10.91], [5.91, 0.0, 12.76], [3.53, 4.3, 12.76], [2.18, 0.0, 12.76], [5.08, 2.15, 12.76], [5.91, 3.23, 14.63], [3.53, 1.08, 14.63], [2.18, 3.23, 14.63], [5.08, 5.38, 14.63], [5.91, 0.0, 16.49], [3.53, 4.3, 16.49], [2.18, 0.0, 16.49], [5.08, 2.15, 16.49], [5.91, 3.23, 18.35], [3.53, 1.08, 18.35], [2.18, 3.23, 18.35], [5.08, 5.38, 18.35], [5.91, 0.0, 20.21], [3.53, 4.3, 20.21], [2.18, 0.0, 20.21], [5.08, 2.15, 20.21], [5.91, 3.23, 22.08], [3.53, 1.08, 22.08], [2.18, 3.23, 22.08], [5.08, 5.38, 22.08], [5.95, 0.05, 23.91], [3.52, 4.31, 23.95], [2.21, 12.89, 23.91], [5.07, 2.17, 23.9], [5.94, 3.18, 25.83], [3.57, 1.07, 25.83], [2.21, 3.19, 25.78], [5.06, 5.33, 25.85], [0.32, 0.37, 26.79], [3.58, 4.14, 27.66], [2.28, 0.04, 27.68], [5.11, 2.04, 27.62], [0.23, 10.14, 7.7], [3.54, 7.5, 7.49], [2.24, 9.51, 7.04], [4.95, 11.92, 7.11], [5.87, 6.39, 8.98], [3.5, 10.71, 8.87], [2.14, 6.4, 9.12], [5.12, 8.62, 9.03], [5.95, 9.7, 10.92], [3.54, 7.52, 10.97], [2.21, 9.68, 10.89], [5.05, 11.83, 10.91], [5.91, 6.45, 12.76], [3.53, 10.75, 12.76], [2.18, 6.45, 12.76], [5.08, 8.6, 12.76], [5.91, 9.68, 14.63], [3.53, 7.53, 14.63], [2.18, 9.68, 14.63], [5.08, 11.83, 14.63], [5.91, 6.45, 16.49], [3.53, 10.75, 16.49], [2.18, 6.45, 16.49], [5.08, 8.6, 16.49], [5.91, 9.68, 18.35], [3.53, 7.53, 18.35], [2.18, 9.68, 18.35], [5.08, 11.83, 18.35], [5.91, 6.45, 20.21], [3.53, 10.75, 20.21], [2.18, 6.45, 20.21], [5.08, 8.6, 20.21], [5.91, 9.68, 22.08], [3.53, 7.53, 22.08], [2.18, 9.68, 22.08], [5.08, 11.83, 22.08], [5.93, 6.43, 23.97], [3.51, 10.72, 23.95], [2.2, 6.46, 23.94], [5.05, 8.57, 23.9], [5.97, 9.69, 25.69], [3.49, 7.49, 25.94], [2.22, 9.7, 25.88], [5.06, 11.8, 25.72], [0.24, 6.87, 27.01], [3.64, 10.84, 27.68], [2.23, 6.24, 27.69], [5.06, 8.72, 27.52], [2.07, 11.75, 48.96], [4.98, 11.75, 48.48], [3.49, 1.0, 48.02], [0.73, 11.75, 47.58], [0.86, 0.99, 47.28], [2.66, 11.74, 46.49], [5.74, 11.75, 45.83], [3.94, 1.0, 45.17], [3.85, 11.75, 44.94], [0.62, 0.99, 44.18], [2.23, 11.76, 43.81], [5.05, 11.73, 43.38], [2.06, 9.59, 42.01], [5.23, 1.01, 41.58], [3.61, 11.75, 41.21], [0.85, 0.99, 40.45], [0.95, 11.74, 40.24], [2.77, 0.98, 39.59], [5.77, 9.59, 38.81], [3.94, 11.74, 38.16], [3.84, 9.58, 37.95], [0.62, 11.75, 37.18], [2.23, 1.01, 36.82], [5.05, 0.98, 36.39], [2.06, 11.74, 35.01], [5.23, 11.76, 34.59], [3.55, 1.0, 34.34], [0.83, 11.8, 33.44], [0.8, 1.01, 33.35], [2.57, 12.05, 32.27], [5.84, 11.91, 31.67], [4.18, 9.82, 31.58], [3.93, 11.7, 30.88], [0.47, 9.42, 30.29], [2.66, 10.64, 29.51], [5.02, 11.54, 29.16], [2.07, 3.15, 48.96], [4.98, 3.14, 48.48], [3.49, 5.3, 48.02], [0.73, 3.14, 47.58], [0.86, 5.3, 47.28], [2.66, 3.14, 46.49], [5.74, 3.15, 45.83], [3.94, 5.3, 45.17], [3.85, 3.14, 44.94], [0.62, 5.29, 44.18], [2.23, 3.16, 43.81], [5.05, 3.13, 43.38], [2.06, 0.99, 42.01], [5.23, 5.31, 41.58], [3.61, 3.15, 41.21], [0.85, 5.29, 40.45], [0.95, 3.14, 40.24], [2.77, 5.28, 39.59], [5.77, 0.99, 38.81], [3.94, 3.14, 38.16], [3.84, 0.98, 37.95], [0.62, 3.14, 37.18], [2.23, 5.31, 36.82], [5.05, 5.28, 36.39], [2.06, 3.14, 35.01], [5.23, 3.16, 34.59], [3.56, 5.31, 34.34], [0.81, 3.1, 33.44], [1.0, 5.09, 33.19], [2.48, 2.77, 32.19], [5.69, 3.02, 31.62], [3.94, 0.95, 30.73], [3.88, 3.16, 30.81], [0.99, 1.0, 30.33], [2.42, 3.29, 29.38], [4.76, 4.32, 29.35], [2.07, 7.45, 48.96], [4.98, 7.44, 48.48], [3.49, 9.6, 48.02], [0.73, 7.45, 47.58], [0.86, 9.6, 47.28], [2.66, 7.44, 46.49], [5.74, 7.45, 45.83], [3.94, 9.6, 45.17], [3.85, 7.45, 44.94], [0.62, 9.6, 44.18], [2.23, 7.46, 43.81], [5.05, 7.43, 43.38], [2.06, 5.29, 42.01], [5.23, 9.61, 41.58], [3.61, 7.45, 41.21], [0.85, 9.59, 40.45], [0.95, 7.44, 40.24], [2.77, 9.58, 39.59], [5.77, 5.29, 38.81], [3.94, 7.44, 38.16], [3.84, 5.28, 37.95], [0.62, 7.44, 37.18], [2.23, 9.61, 36.82], [5.05, 9.58, 36.39], [2.06, 7.44, 35.01], [5.23, 7.46, 34.59], [3.62, 9.61, 34.28], [0.88, 7.62, 33.54], [0.99, 9.69, 33.21], [2.86, 7.47, 32.75], [5.76, 7.38, 32.02], [3.64, 5.15, 31.55], [3.85, 7.17, 31.1], [0.91, 5.34, 30.5], [2.15, 7.6, 30.32], [5.13, 7.03, 29.72]], "relaxed_positions_A": [[0.23, 3.69, 7.7], [3.54, 1.04, 7.49], [2.24, 3.06, 7.04], [4.95, 5.47, 7.11], [5.87, 12.84, 8.98], [3.5, 4.26, 8.87], [2.14, 12.85, 9.12], [5.12, 2.17, 9.03], [5.95, 3.25, 10.92], [3.54, 1.07, 10.97], [2.21, 3.23, 10.89], [5.05, 5.38, 10.91], [5.91, 0.0, 12.76], [3.53, 4.3, 12.76], [2.18, 0.0, 12.76], [5.08, 2.15, 12.76], [5.91, 3.23, 14.63], [3.53, 1.08, 14.63], [2.18, 3.23, 14.63], [5.08, 5.38, 14.63], [5.91, 0.0, 16.49], [3.53, 4.3, 16.49], [2.18, 0.0, 16.49], [5.08, 2.15, 16.49], [5.91, 3.23, 18.35], [3.53, 1.08, 18.35], [2.18, 3.23, 18.35], [5.08, 5.38, 18.35], [5.91, 0.0, 20.21], [3.53, 4.3, 20.21], [2.18, 0.0, 20.21], [5.08, 2.15, 20.21], [5.91, 3.23, 22.08], [3.53, 1.08, 22.08], [2.18, 3.23, 22.08], [5.08, 5.38, 22.08], [5.94, 0.06, 23.89], [3.53, 4.31, 23.92], [2.2, 12.89, 23.92], [5.08, 2.18, 23.92], [5.94, 3.16, 25.88], [3.58, 1.07, 25.82], [2.21, 3.19, 25.79], [5.08, 5.33, 25.86], [0.33, 0.43, 26.76], [3.59, 4.17, 27.62], [2.27, 0.02, 27.68], [5.09, 2.05, 27.68], [0.23, 10.14, 7.7], [3.54, 7.5, 7.49], [2.24, 9.51, 7.04], [4.95, 11.92, 7.11], [5.87, 6.39, 8.98], [3.5, 10.71, 8.87], [2.14, 6.4, 9.12], [5.12, 8.62, 9.03], [5.95, 9.7, 10.92], [3.54, 7.52, 10.97], [2.21, 9.68, 10.89], [5.05, 11.83, 10.91], [5.91, 6.45, 12.76], [3.53, 10.75, 12.76], [2.18, 6.45, 12.76], [5.08, 8.6, 12.76], [5.91, 9.68, 14.63], [3.53, 7.53, 14.63], [2.18, 9.68, 14.63], [5.08, 11.83, 14.63], [5.91, 6.45, 16.49], [3.53, 10.75, 16.49], [2.18, 6.45, 16.49], [5.08, 8.6, 16.49], [5.91, 9.68, 18.35], [3.53, 7.53, 18.35], [2.18, 9.68, 18.35], [5.08, 11.83, 18.35], [5.91, 6.45, 20.21], [3.53, 10.75, 20.21], [2.18, 6.45, 20.21], [5.08, 8.6, 20.21], [5.91, 9.68, 22.08], [3.53, 7.53, 22.08], [2.18, 9.68, 22.08], [5.08, 11.83, 22.08], [5.91, 6.43, 23.97], [3.53, 10.73, 23.92], [2.19, 6.46, 23.95], [5.06, 8.58, 23.92], [5.95, 9.69, 25.73], [3.51, 7.5, 25.91], [2.21, 9.71, 25.89], [5.08, 11.81, 25.72], [0.23, 6.88, 27.03], [3.67, 10.84, 27.63], [2.23, 6.25, 27.71], [5.04, 8.72, 27.55], [2.1, 11.74, 48.93], [5.01, 11.74, 48.45], [3.51, 0.99, 47.99], [0.75, 11.74, 47.55], [0.88, 0.99, 47.26], [2.68, 11.74, 46.46], [5.77, 11.74, 45.8], [3.97, 0.99, 45.14], [3.87, 11.74, 44.91], [0.64, 0.99, 44.15], [2.26, 11.75, 43.79], [5.08, 11.73, 43.36], [2.09, 9.58, 41.98], [5.25, 1.0, 41.56], [3.63, 11.74, 41.19], [0.88, 0.98, 40.42], [0.98, 11.74, 40.21], [2.8, 0.98, 39.56], [5.79, 9.58, 38.78], [3.97, 11.74, 38.13], [3.87, 9.58, 37.92], [0.64, 11.74, 37.16], [2.26, 1.0, 36.79], [5.08, 0.98, 36.36], [2.09, 11.73, 34.99], [5.25, 11.75, 34.56], [3.61, 0.99, 34.21], [0.86, 11.78, 33.4], [0.84, 0.99, 33.36], [2.67, 11.99, 32.33], [5.88, 11.88, 31.66], [4.23, 9.77, 31.55], [3.95, 11.68, 30.85], [0.5, 9.43, 30.2], [2.7, 10.68, 29.54], [5.05, 11.59, 29.16], [2.1, 3.14, 48.93], [5.01, 3.14, 48.45], [3.51, 5.29, 47.99], [0.75, 3.14, 47.55], [0.88, 5.29, 47.26], [2.68, 3.13, 46.46], [5.77, 3.14, 45.8], [3.97, 5.29, 45.14], [3.87, 3.14, 44.91], [0.64, 5.29, 44.15], [2.26, 3.15, 43.79], [5.08, 3.13, 43.36], [2.09, 0.98, 41.98], [5.25, 5.3, 41.56], [3.63, 3.14, 41.19], [0.88, 5.28, 40.42], [0.98, 3.14, 40.21], [2.8, 5.28, 39.56], [5.79, 0.98, 38.78], [3.97, 3.13, 38.13], [3.87, 0.98, 37.92], [0.64, 3.14, 37.16], [2.26, 5.3, 36.79], [5.08, 5.28, 36.36], [2.09, 3.13, 34.99], [5.25, 3.15, 34.56], [3.6, 5.3, 34.24], [0.84, 3.09, 33.4], [1.01, 5.13, 33.21], [2.55, 2.8, 32.26], [5.71, 3.05, 31.63], [4.0, 0.97, 30.82], [3.87, 3.13, 30.78], [0.86, 1.01, 30.19], [2.38, 3.26, 29.42], [4.72, 4.32, 29.37], [2.1, 7.44, 48.93], [5.01, 7.44, 48.45], [3.51, 9.59, 47.99], [0.75, 7.44, 47.55], [0.88, 9.59, 47.26], [2.68, 7.43, 46.46], [5.77, 7.44, 45.8], [3.97, 9.59, 45.14], [3.87, 7.44, 44.91], [0.64, 9.59, 44.15], [2.26, 7.45, 43.79], [5.08, 7.43, 43.36], [2.09, 5.28, 41.98], [5.25, 9.6, 41.56], [3.63, 7.44, 41.19], [0.88, 9.58, 40.42], [0.98, 7.44, 40.21], [2.8, 9.58, 39.56], [5.79, 5.28, 38.78], [3.97, 7.43, 38.13], [3.87, 5.28, 37.92], [0.64, 7.44, 37.16], [2.26, 9.6, 36.79], [5.08, 9.58, 36.36], [2.09, 7.43, 34.99], [5.25, 7.45, 34.56], [3.67, 9.61, 34.18], [0.92, 7.58, 33.48], [1.02, 9.67, 33.23], [2.9, 7.47, 32.74], [5.76, 7.38, 31.99], [3.64, 5.16, 31.54], [3.87, 7.18, 31.06], [0.91, 5.32, 30.45], [2.15, 7.6, 30.36], [5.15, 7.01, 29.7]], "largest_force_eV_per_A": 0.017}, "notes_on_the_results": {"warnings": ["The joined cell has rearranged, moving an atom of F in BaZnF₄ by 1.2 Å, and another search could end elsewhere."]}, "run_times": ["structure search with the learned potential PET-MAD and D3 (204 atoms): 459 s on 16 vCPUs (AMD EPYC).", "r²SCAN+rVV10 potentials and edges of a bulk crystal in our DFT code, 2 runs (4 to 12 atoms): 6 s each on 16 vCPUs (AMD EPYC).", "HSE06 band edges of a bulk crystal in our DFT code, 2 runs (4 to 12 atoms): 11 to 31 s each on 16 vCPUs (Intel Xeon).", "r²SCAN+rVV10 relaxation of a slab in our DFT code, 3 runs (96 to 204 atoms): 167 to 1,253 s each on 16 vCPUs (AMD EPYC, Intel Xeon).", "r²SCAN+rVV10 single point of a slab in our DFT code, 3 runs (96 to 204 atoms): 121 to 213 s each on 16 vCPUs (AMD EPYC, Intel Xeon)."]}